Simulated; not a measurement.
{"formula": "Ca2MnN3", "space_group": "C2/c", "property": "altermagnetism and spin splitting", "method": {"name": "r²SCAN", "program": "dft", "known_error": "Its classing of a given order agreed with a second analysis for all 137 antiferromagnets in our tests, so it is as sure as the calculated order and structure."}, "notes": ["The remaining notes are on the crystal's structure and ground state.", "r²SCAN can choose the wrong magnetic order, or give one to a crystal that really has none."], "caution": "The crystal's structure or ground state is in some doubt; see the notes after the results.", "structure": {"cell": {"a": 5.395, "b": 10.339, "c": 11.547, "beta": 91.78}, "sites": [["Ca", "8f", 0.2395, 0.2012, 0.3535], ["Ca", "8f", 0.2414, 0.1107, 0.9236], ["Mn", "8f", 0.2416, 0.4984, 0.8379], ["N", "4e", 0, 0.4282, 0.25], ["N", "4e", 0, 0.9819, 0.25], ["N", "8f", 0.2085, 0.3345, 0.8664], ["N", "8f", 0.2355, 0.0935, 0.5393]], "relaxed_in": "r²SCAN", "starting_structure": "a guess, made by putting other elements into another crystal's structure, and relaxing or resizing it with learned potentials"}, "values": {"is_altermagnet": false, "largest_spin_moment_within_a_sphere_μB": 1.27, "best_other_order_less_best_altermagnet_meV_per_magnetic_atom": -9.5}, "ground_state": {"method": "r²SCAN", "program": "dft", "energy_above_hull_meV_per_atom": 0, "magnetic_order": "antiferromagnetic"}, "notes_on_the_results": {"notes": ["In the calculated order, spins are opposed in all of the Mn–Mn pairs at 3.25 Å and in all at 3.50 Å. The real crystal's pattern can be another.", "It isn't an altermagnet, since a translation takes one spin's atoms to the other's, which makes the two spins' bands the same at every k-point. Of the orders that were searched, the best altermagnet lies 9.5 meV per Mn higher. That compares the best order of each sort on the structure and k-points of the search's rougher runs, and so leaves out what each gains by relaxing.", "The remaining notes are on the crystal's structure and ground state.", "Without a U, the gap in r²SCAN of a compound with moments on an open d shell can be several times too narrow."]}}